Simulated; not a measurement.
{"material": "amorphous Ge₂₈Si₁₅Se₃₄.₂Te₂₂.₈", "family": "chalcogenide glasses", "design": {"Ge": 28, "As": 0, "Sb": 0, "Si": 15, "Ga": 0, "chalcogens": {"Se": 60, "Te": 40}}, "nominal_atomic_percent": {"Ge": 28, "Si": 15, "Se": 34.2, "Te": 22.8}, "method": "One small cell of this glass, which a learned potential quenched from the melt. r²SCAN-D3 in the DFT code relaxed the atoms without spin, in a cell whose volume the potential had set, and HSE06 was run on the result. A gap lies between a cell's highest filled and lowest empty levels at Γ. The gap without tail states leaves about four orbitals per hundred atoms out of each band. The formation energy is from the elements' crystals, with no correction. The quench is many orders of magnitude faster than any real melt's, and the glass has no hydrogen or pores, so a deposited film may be denser or lighter. This composition may crystallise or unmix when it is really melted. In tests r²SCAN-D3 lowered the potential's resting cells by 20 to 75 meV/atom, so the potential's structures are approximate.", "check_against_measurements": "None of these values has been checked against measurements.", "atoms_in_the_cell": {"Ge": 22, "Se": 27, "Si": 12, "Te": 18}, "shows_crystalline_order": false, "formation_energy_ev_per_atom": -0.132, "r2scan_gap_ev": 0.819, "r2scan_gap_without_tail_states_ev": 1.388, "hse06_gap_ev": 1.143, "hse06_gap_without_tail_states_ev": 1.737, "relaxation": {"converged": true, "steps": 14, "energy_change_ev": -2.336, "largest_force_left_ev_per_angstrom": 0.057}, "structure_from_the_learned_potential": {"cubic_cell_side_angstrom": 13.46, "positions_angstrom": {"Ge": [[2.245, 8.336, 4.398], [6.929, 7.964, 6.546], [6.556, 8.668, 4.108], [13.438, 5.159, 0.806], [5.939, 4.24, 11.087], [8.642, 11.721, 5.648], [7.825, 3.326, 1.776], [9.997, 12.79, 11.943], [3.53, 10.628, 5.102], [3.787, 9.371, 0.645], [6.403, 10.45, 9.012], [11.557, 0.137, 4.609], [9.941, 10.127, 3.665], [8.196, 1.145, 12.725], [7.47, 5.719, 7.571], [5.621, 12.731, 8.273], [6.41, 9.843, 11.544], [1.177, 0.53, 11.587], [7.184, 2.142, 10.64], [11.955, 1.788, 10.295], [12.635, 11.442, 1.549], [8.75, 2.255, 8.64]], "Se": [[8.659, 9.191, 12.22], [9.603, 2.785, 0.32], [0.1, 1.351, 3.121], [11.269, 6.389, 0.506], [10.665, 3.89, 10.347], [3.677, 4.276, 10.262], [11.887, 1.85, 6.35], [2.521, 11.705, 3.023], [7.268, 0.6, 6.962], [0.097, 4.944, 8.265], [1.211, 7.388, 0.842], [0.735, 1.556, 9.49], [2.599, 6.588, 6.106], [13.263, 12.067, 5.52], [11.054, 7.441, 9.754], [12.708, 10.806, 9.074], [7.126, 5.537, 1.212], [12.343, 9.264, 2.937], [2.065, 2.84, 6.182], [2.684, 1.725, 13.004], [1.249, 8.133, 10.059], [5.945, 2.125, 0.824], [4.794, 1.303, 4.154], [3.513, 4.963, 0.562], [12.832, 8.258, 6.501], [8.436, 8.492, 2.381], [0.46, 4.613, 11.868]], "Si": [[2.939, 0.87, 5.446], [0.518, 10.15, 10.869], [0.378, 6.2, 6.37], [0.049, 2.718, 5.052], [6.354, 2.239, 5.549], [1.311, 13.164, 4.246], [12.841, 8.531, 8.786], [12.58, 8.175, 0.892], [8.241, 10.18, 0.766], [2.556, 3.879, 12.232], [11.36, 5.41, 8.743], [5.617, 4.303, 0.015]], "Te": [[8.635, 9.777, 7.641], [12.24, 0.789, 12.763], [2.408, 11.647, 11.495], [9.818, 12.008, 1.645], [6.206, 11.234, 4.387], [5.188, 0.476, 10.511], [3.156, 12.488, 7.209], [9.911, 5.194, 6.699], [5.456, 4.089, 6.974], [4.792, 8.792, 7.803], [8.43, 2.817, 4.242], [12.921, 5.044, 4.298], [10.264, 0.079, 9.206], [4.843, 7.849, 12.154], [6.001, 11.311, 0.385], [7.437, 6.159, 10.159], [12.131, 10.037, 12.657], [4.424, 7.708, 2.858]]}}, "structure_relaxed_by_dft": {"cubic_cell_side_angstrom": 13.46, "positions_angstrom": {"Ge": [[2.314, 8.53, 4.738], [6.657, 8.046, 6.648], [6.788, 8.139, 4.138], [0.054, 4.961, 1.018], [5.685, 4.245, 10.875], [8.939, 11.294, 5.422], [7.926, 3.407, 1.565], [9.566, 12.857, 11.717], [3.785, 10.703, 5.184], [3.8, 9.209, 1.027], [7.035, 10.718, 8.998], [11.706, 0.187, 4.785], [10.029, 9.994, 3.343], [8.284, 1.611, 12.224], [7.361, 5.888, 7.673], [6.05, 12.817, 7.958], [5.812, 10.253, 11.644], [1.161, 0.256, 11.553], [7.143, 2.434, 10.153], [12.085, 1.49, 9.889], [12.442, 11.83, 0.926], [8.967, 2.528, 8.375]], "Se": [[8.309, 9.71, 11.876], [9.788, 2.893, 0.263], [0.179, 1.49, 3.358], [11.307, 6.175, 0.857], [10.405, 3.851, 10.158], [3.392, 4.204, 10.219], [11.879, 2.037, 6.494], [2.785, 11.875, 3.114], [7.416, 0.72, 6.493], [13.392, 5.019, 8.4], [1.201, 7.304, 1.064], [1.052, 0.944, 9.349], [2.626, 6.887, 6.614], [0.018, 12.089, 5.63], [10.892, 7.399, 9.943], [12.586, 10.754, 9.385], [6.939, 5.507, 0.998], [12.352, 9.224, 3.198], [2.145, 2.866, 6.451], [2.636, 1.474, 12.941], [1.1, 7.979, 10.251], [6.27, 1.974, 0.454], [4.76, 1.522, 4.014], [3.447, 4.536, 0.591], [12.687, 8.33, 6.725], [8.902, 8.509, 1.773], [0.267, 4.371, 12.004]], "Si": [[3.074, 1.031, 5.497], [0.378, 9.943, 11.122], [0.42, 6.365, 6.599], [0.135, 2.878, 5.292], [6.386, 2.43, 5.36], [1.481, 13.226, 4.365], [12.687, 8.484, 9.0], [12.55, 7.993, 1.245], [8.184, 10.275, 0.56], [2.375, 3.646, 12.194], [11.129, 5.459, 8.745], [5.534, 4.182, 13.269]], "Te": [[8.889, 9.365, 7.269], [12.125, 0.518, 12.6], [2.216, 11.368, 12.011], [9.764, 12.13, 1.583], [6.459, 10.809, 4.315], [5.45, 0.46, 10.265], [3.469, 12.575, 7.159], [9.763, 5.472, 6.614], [5.439, 4.308, 6.711], [4.924, 9.263, 8.217], [8.5, 2.857, 4.018], [13.132, 5.213, 4.433], [9.848, 13.427, 9.106], [4.741, 7.87, 12.409], [5.856, 11.243, 0.83], [7.053, 6.341, 10.243], [11.883, 9.676, 12.809], [4.325, 7.526, 3.223]]}}, "run_times": ["a learned potential's quench at 0.5 K/ps in LAMMPS, 4 melts to a run, 4 runs (399 to 400 atoms): 6,033 to 6,313 s each on 4 vCPUs (AMD EPYC).", "a learned potential's quench of 6 small cells in LAMMPS (79 atoms): 357 s on 4 vCPUs (AMD EPYC).", "r²SCAN-D3 relaxation, 6 runs (79 to 82 atoms): 88 to 315 s each on 16 vCPUs (AMD EPYC, Intel Xeon).", "r²SCAN-D3 single point, 6 runs (79 to 82 atoms): 8 to 20 s each on 16 vCPUs (AMD EPYC, Intel Xeon).", "HSE06 single point, 6 runs (79 to 82 atoms): 28 to 82 s each on 16 vCPUs (AMD EPYC, Intel Xeon)."]}